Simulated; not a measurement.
{"formula": "RhHf2N2", "space_group": "I4/mmm", "property": "orbital make-up of the electronic states", "method": {"name": "r²SCAN, with Löwdin's projections of the states", "program": "our DFT code", "known_error": "In our tests on 61 crystals, our DFT code and VASP agreed within 0.05 eV on a centre and 1 point on a share nine times in ten, but another choice of orbitals often changes a share by 10 to 60% of itself, and typically moves a centre by 0.1 eV, or by 0.3 for an early metal's d and 0.7 for a metal's p."}, "notes": ["Our DFT code projects the states on free atoms' orbitals, made orthogonal by Löwdin's method, and our own script averages over energy, so counts and shares are approximate.", "A shell's centre is the mean energy of the middle 80% of its filled states, over all its element's atoms, and its marks are the means around their 10% and 90% points. Its count includes its share of the bonds, so a formally empty shell has one too.", "What a shell has below the lowest energy that is counted, as in the 2s bands of N, O and F, is left out, so its count can be short.", "Energies are from the Fermi level, and states are counted down to −12 eV. A shell may have gaps between its marks, so its centre is a mean and needn't be a level. Weight in a distant band can pull a mark far out, and the centre too.", "Densities of states are of both spins, and are converged to about 5%, except beside narrow peaks and in dips. Those at the Fermi level are averaged over about 0.1 eV, so beside a steep edge they take in its tail.", "The rest of the states lies in shells that aren't named, such as most elements' outer s, or in no orbital, as between the atoms. Most metals' empty p shells aren't projected on, so their neighbours' counts and shares take in part of that weight.", "These states are calculated without spin–orbit coupling, which would split Hf 5d."], "values": {"filled_shells": {"Rh 4d": {"electrons_per_atom": 8.1, "centre_eV": -3.31, "lower_mark_eV": -5.9, "upper_mark_eV": -1.5}, "Hf 5d": {"electrons_per_atom": 2.4, "centre_eV": -4.53, "lower_mark_eV": -7.4, "upper_mark_eV": -1.1}, "N 2p": {"electrons_per_atom": 4.1, "centre_eV": -5.7, "lower_mark_eV": -7.6, "upper_mark_eV": -2.9}}, "states_at_the_fermi_level_per_eV_per_atom": 0.26, "mean_states_per_eV_per_atom_in_ranges_from_the_fermi_level": {"−1.5 to 0 eV": 0.18, "−0.3 to 0 eV": 0.29, "0 to 0.3 eV": 0.28, "0 to 1.5 eV": 0.3}, "shares_at_the_fermi_level_percent": {"Hf 5d": 47, "Rh 4d": 40, "N 2p": 6, "the rest": 7}, "states_at_the_fermi_level_per_eV_per_atom_of_its_element": {"Rh 4d": 0.51, "Hf 5d": 0.3, "N 2p": 0.038}}, "structure": {"cell": {"a": 3.16, "c": 12.286}, "sites": [["Rh", "2a", 0, 0, 0], ["Hf", "4e", 0, 0, 0.3514], ["N", "4e", 0, 0, 0.1708]], "relaxed_in": "r²SCAN", "starting_structure": "a guess, made by putting other elements into another crystal's structure, and relaxing or resizing it with learned potentials"}, "ground_state": {"method": "r²SCAN", "program": "our DFT code", "energy_above_hull_meV_per_atom": 0, "magnetic_order": "none"}, "notes_on_the_results": {"notes": ["Within 1.5 eV of the Fermi level the density of states, per eV and atom and averaged over about 0.1 eV, is highest (0.42) at +0.65 eV. It stays above half of that from −0.42 to +1.08 eV. Within 1.5 eV of the Fermi level it is lowest (0.051) at −0.75 eV."]}, "run_times": {"this_property": ["Our DFT code, r²SCAN single point with density of states (5 atoms, 12×12×12 k-mesh, 21×21×21 k-mesh for the density of states): 14 s on 16 vCPUs (AMD EPYC)."]}}